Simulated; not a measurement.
{"material": "Ccce AuSn₄(110) on Fm-3m Na₂S(110)", "family": "metals on semiconductors and insulators", "design": {"substrate": "Na2S", "film": "AuSn4", "fit": 1}, "method": "One abrupt interface between two stoichiometric slabs in vacuum, at 0 K, with the film strained to the substrate. Indices are on the axes of each space group's standard setting. Each crystal was relaxed beforehand in r²SCAN+rVV10 in VASP. The learned potential PET-MAD ranked its faces and endings, and with D3 chose the arrangement, and but for magnetic metals and some other magnets set the film's thinning and inner displacements and each slab's far face, which DFT holds as they are. r²SCAN+rVV10 in our DFT code (PAW, 480 eV, dipole correction) relaxed up to 6 Å on each side of the interface, and the same atoms of each slab alone, for up to three pairs of endings. The values are those of the pair with the highest work of separation less the cost of its two cuts, which is the potential's less what the bare slabs gain in DFT. Band edges are those of the unstrained bulk crystals in HSE06, plus any spin–orbit shift from r²SCAN in VASP, lined up by the atoms' potentials in each slab's middle, and followed to the interface along any field there.", "check_against_measurements": {"summary": "The barriers were compared with published measurements on 249 pairs, whatever face was measured and with a pair's two barriers related by its measured gap, and were 0.45 eV off for electrons and 0.53 for holes (root mean square), with the largest misses on wide gaps. Their differences between two substrates under one metal beat predicting none, though for electrons only narrowly without the gaps of over 5 eV, but those between two metals on one substrate didn't: they were 0.44 eV off against 0.38, though 70% of those measured at 0.2 eV or more had the right sign. The works were compared with those of 62 pairs, mostly from liquid drops on ceramics or glass and then raised by 28% (the median by which the solid metals' calculated surface energies exceed their liquids' measured surface tensions), and were 0.76 J/m² too high on average, most of all on nitrides, SiC and diamond, and their differences were worse than predicting none (1.04 against 0.54 J/m²). The dipole is unchecked. Where two metals' barriers were calculated to differ by 0.65 eV or more, the measured difference was typically a third of that, so a ranking of metals is the calculation's, and may not hold in real contacts. The 25 electron barriers that were calculated at 0.6 eV or less, with 1.5 eV or more for holes, were 0.5 eV too low on average. About a fifth of the library was added after this comparison: most of its magnets, ordered alloys and semimetals, every crystal of over 24 atoms, and those with Pr, Nd or a noble gas. Eleven electron barriers with those metals, seven of them Cr's, were then 0.77 eV off, or 0.43 without Cr on BN, which was 2.2 eV too low. Three more were stopped unfinished.", "properties": {"electron barrier": {"bar": "missed, with an error in a change of substrate of 0.63 eV, against a bar of 0.40 and 1.31 for predicting no change", "least_change_taken_as_resolved": "0.65 eV"}, "hole barrier": {"bar": "missed, with an error in a change of substrate of 0.80 eV, against a bar of 0.40 and 1.71 for predicting no change", "least_change_taken_as_resolved": "0.8 eV"}}, "failed": {"a barrier's change between two metals on one substrate": "an error of 0.44 eV, against a bar of 0.40 and 0.38 for predicting no change", "work of separation": "an error in a change of 1.04 J/m², against a bar of 0.45 and 0.54 for predicting no change"}}, "known_limit": "Against measurements of liquid metals on crystals with a gap, this method's works of separation did worse than predicting no change. They are those of ideal, clean faces, and can be many times the measured ones, above all on diamond, SiC and nitrides. Our DFT code often warns that a k-mesh, which is shifted off Γ, lacks the crystal's symmetry. For 107 bulk crystals with that warning, the HSE06 gaps were within 0.1 eV of VASP's. Its effect on the slabs is untested.", "warnings": ["Nothing tests how far the two crystals would react in time, or whether this interface could be grown. Other faces, endings or oxygen contents can give very different values."], "caution": "Some of these results are doubtful; see the notes after them.", "substrate": {"formula": "Na2S", "space_group": "Fm-3m", "lattice_lengths_A": [6.476, 6.476, 6.476], "face": "(110)", "cells_in_the_ending": 1, "outer_planes_before_relaxing": "Na₂S, Na₂S at 2.3 Å", "on_the_relaxed_bare_face": "each element's outermost atom lies at a depth of 0.0 Å for Na and 0.0 Å for S", "hse06_gap_eV": 3.59, "r2scan_rvv10_gap_without_spin_orbit_coupling_eV": 3.07, "spin_orbit_coupling_included": false, "bare_ionisation_energy_eV": 5.49, "bare_electron_affinity_eV": 1.91}, "film": {"formula": "AuSn4", "space_group": "Ccce", "lattice_lengths_A": [6.533, 11.803, 6.516], "face": "(110)", "cells_in_the_ending": 1, "outer_planes_before_relaxing": "Sn, AuSn at 1.1 Å, Sn at 1.4 Å, Sn at 2.3 Å", "on_the_relaxed_bare_face": "each element's outermost atom lies at a depth of 0.0 Å for Sn and 1.2 Å for Au", "note": "The lattice lengths are the unstrained crystal's, and the bare levels the strained film's.", "bare_work_function_eV": 4.32}, "fit": "2 cells of AuSn₄(110) on 3 of Na₂S(110), with [001] along [001], in 89.0 Å² and 122 atoms; the film is strained by +1.8% and −0.6% in the plane and −0.6% along its normal", "values": {"electron_barrier_eV": 0.88, "hole_barrier_eV": 2.71, "work_of_separation_J_per_m2": 0.57, "shortest_distance_across_A": 2.67, "interface_dipole_eV": 1.53}, "standard_errors": {"electron_barrier_eV": 0.05, "hole_barrier_eV": 0.05, "interface_dipole_eV": 0.05, "shortest_distance_across_A": 0.01}, "definitions": {"electron_barrier_eV": "The substrate's conduction edge less the Fermi level.", "hole_barrier_eV": "The Fermi level less the substrate's valence edge.", "work_of_separation_J_per_m2": "The energy to part the interface into two relaxed slabs, with the film still strained.", "shortest_distance_across_A": "The shortest distance between an atom of the substrate and one of the film.", "interface_dipole_eV": "How far joining raises the film's levels against the substrate's, from where a common vacuum level puts them.", "standard_errors": "Rough allowances for tied endings, a field in a slab, charge in r²SCAN's bands or a semimetal's gap on the k-mesh. They aren't statistical, and leave out the method's own error."}, "search": ["the learned potential PET-MAD, with D3's dispersion, relaxed 30 placings of 3 pairs of endings, and has a work of separation of 0.65 J/m² for this one", "Na₂S ends, before relaxing and in one cell of its face, in Na₂S, Na₂S at 2.3 Å", "AuSn₄ ends, before relaxing and in one cell of its face, in Sn, AuSn at 1.1 Å, Sn at 1.4 Å, Sn at 2.3 Å"], "other_endings": ["in the same DFT with AuSn₄ ending in AuSn, Sn at 0.4 Å, Sn at 1.4 Å, Sn at 1.9 Å, which ranks 0.04 J/m² behind: electron barrier 0.79 eV, hole barrier 2.80 eV, dipole +1.63 eV and work of separation 0.57 J/m², with a bare work function of 4.32 eV for AuSn₄ and Sn–S nearest across (its joined cell's furthest atom, of Sn, moved 0.96 Å; less sure, for a slab that may have changed form)", "in the same DFT with AuSn₄ ending in Sn, AuSn at 1.6 Å, Sn at 1.9 Å, Sn at 2.9 Å, which ranks 0.16 J/m² behind: electron barrier 1.10 eV, hole barrier 2.49 eV, dipole +1.27 eV and work of separation 0.44 J/m², with a bare work function of 4.27 eV for AuSn₄ and Sn–S nearest across (its joined cell's furthest atom, of Sn, moved 1.13 Å)", "another pair of endings ties with the first, in this ranking or in the potential's alone, so its values could have come first"], "bonding": "shortest distance across 2.67 Å (Sn–S, the film's atom first); contacts within 1.17 times their covalent radii and 0.7 Å of both atoms' shortest: Sn–S 3.4 per nm² at 2.67–2.73 Å, Au–Na 2.2 per nm² at 3.12–3.25 Å, Sn–Na 10.1 per nm² at 3.16–3.40 Å", "structure": {"cell_A": [[0.0, 6.476, 0.0], [-13.737, 0.0, 0.0], [0.0, 0.0, 44.8]], "symbols": "Na Na S Na Na S Na Na S Na Na S Na Na S Na Na S Na Na S Na Na S Na Na S Na Na S Na Na S Na Na S Na Na S Na Na S Na Na S Na Na S Na Na S Na Na S Na Na S Na Na S Na Na S Na Na S Na Na S Na Na S Sn Sn Au Sn Sn Sn Sn Au Sn Sn Sn Sn Au Sn Sn Sn Sn Au Sn Sn Sn Sn Au Sn Sn Sn Sn Au Sn Sn Sn Sn Au Sn Sn Sn Sn Au Sn Sn Sn Sn Au Sn Sn Sn Sn Au Sn Sn", "substrate_atoms": 72, "positions_from_the_learned_potential_A": [[-9.15, 4.72, 6.82], [-9.16, 1.75, 6.81], [-6.86, 3.24, 6.84], [-6.87, 1.63, 9.07], [-6.87, 4.85, 9.07], [-9.16, 0.0, 8.99], [-9.16, 4.86, 11.34], [-9.16, 1.62, 11.34], [-6.87, 3.24, 11.34], [-6.87, 1.62, 13.63], [-6.87, 4.86, 13.63], [-9.16, 0.0, 13.63], [-9.16, 4.86, 15.92], [-9.16, 1.62, 15.92], [-6.87, 3.24, 15.92], [-6.87, 1.62, 18.21], [-6.87, 4.86, 18.21], [-9.16, 0.0, 18.21], [-9.13, 4.83, 20.46], [-9.15, 1.66, 20.43], [-6.88, 3.22, 20.65], [-6.88, 1.52, 22.89], [-6.98, 4.84, 23.2], [-9.26, 0.0, 22.63], [-4.58, 4.72, 6.82], [-4.58, 1.75, 6.81], [-2.28, 3.24, 6.84], [-2.29, 1.63, 9.07], [-2.29, 4.85, 9.07], [-4.58, 0.0, 8.99], [-4.58, 4.86, 11.34], [-4.58, 1.62, 11.34], [-2.29, 3.24, 11.34], [-2.29, 1.62, 13.63], [-2.29, 4.86, 13.63], [-4.58, 0.0, 13.63], [-4.58, 4.86, 15.92], [-4.58, 1.62, 15.92], [-2.29, 3.24, 15.92], [-2.29, 1.62, 18.21], [-2.29, 4.86, 18.21], [-4.58, 0.0, 18.21], [-4.61, 4.8, 20.52], [-4.59, 1.61, 20.5], [-2.28, 3.23, 20.51], [-2.24, 1.56, 22.72], [-2.19, 4.81, 22.81], [-4.54, 6.38, 22.75], [-13.73, 4.72, 6.82], [-13.73, 1.75, 6.81], [-11.44, 3.24, 6.84], [-11.45, 1.63, 9.07], [-11.45, 4.85, 9.07], [-0.0, 0.0, 8.99], [-13.74, 4.86, 11.34], [0.0, 1.62, 11.34], [-11.45, 3.24, 11.34], [-11.45, 1.62, 13.63], [-11.45, 4.86, 13.63], [0.0, 0.0, 13.63], [0.0, 4.86, 15.92], [-13.74, 1.62, 15.92], [-11.45, 3.24, 15.92], [-11.45, 1.62, 18.21], [-11.45, 4.86, 18.21], [0.0, 0.0, 18.21], [-0.02, 4.83, 20.39], [-0.01, 1.68, 20.37], [-11.46, 3.26, 20.45], [-11.49, 1.64, 22.61], [-11.5, 4.84, 22.69], [-13.7, 0.03, 22.58], [-0.27, 3.37, 37.99], [-0.27, 0.42, 37.18], [-2.25, 5.0, 36.81], [-10.97, 0.62, 36.94], [-11.52, 3.77, 36.26], [-1.29, 2.78, 35.24], [-1.73, 6.27, 34.35], [-10.68, 1.81, 34.29], [-12.47, 6.02, 34.31], [-12.99, 2.88, 33.11], [-2.88, 4.01, 32.61], [-10.28, 0.75, 31.64], [-12.2, 5.06, 31.46], [-0.38, 0.75, 31.27], [-0.9, 3.99, 30.32], [-11.38, 2.9, 29.78], [-11.99, 6.01, 28.69], [-13.66, 1.81, 28.67], [-1.83, 6.11, 28.33], [-2.41, 2.69, 27.75], [-13.13, 2.97, 26.18], [-13.3, 0.1, 25.2], [-1.53, 4.78, 25.88], [-10.08, 0.18, 25.14], [-10.3, 3.17, 25.12], [-7.14, 3.37, 37.99], [-7.14, 0.42, 37.18], [-9.12, 5.0, 36.81], [-4.1, 0.62, 36.94], [-4.65, 3.77, 36.26], [-8.16, 2.78, 35.24], [-8.6, 6.27, 34.35], [-3.81, 1.81, 34.29], [-5.6, 6.02, 34.31], [-6.12, 2.88, 33.11], [-9.75, 4.01, 32.61], [-3.42, 0.75, 31.64], [-5.33, 5.06, 31.46], [-7.24, 0.75, 31.27], [-7.77, 3.99, 30.32], [-4.47, 2.88, 29.82], [-4.85, 6.01, 28.73], [-6.75, 1.71, 28.64], [-8.93, 6.22, 28.59], [-9.29, 2.72, 27.8], [-5.9, 3.82, 26.85], [-6.62, 0.62, 26.07], [-8.31, 4.88, 26.19], [-3.76, 0.02, 25.32], [-3.65, 3.05, 25.12]], "relaxed_positions_A": [[-9.15, 4.72, 6.82], [-9.16, 1.75, 6.81], [-6.86, 3.24, 6.84], [-6.87, 1.63, 9.07], [-6.87, 4.85, 9.07], [-9.16, 0.0, 8.99], [-9.16, 4.86, 11.34], [-9.16, 1.62, 11.34], [-6.87, 3.24, 11.34], [-6.87, 1.62, 13.63], [-6.87, 4.86, 13.63], [-9.16, 0.0, 13.63], [-9.16, 4.86, 15.92], [-9.16, 1.62, 15.92], [-6.87, 3.24, 15.92], [-6.87, 1.62, 18.21], [-6.87, 4.86, 18.21], [-9.16, 0.0, 18.21], [-9.12, 4.83, 20.49], [-9.15, 1.66, 20.46], [-6.87, 3.22, 20.61], [-6.88, 1.56, 22.92], [-6.95, 4.87, 23.24], [-9.24, 0.01, 22.64], [-4.58, 4.72, 6.82], [-4.58, 1.75, 6.81], [-2.28, 3.24, 6.84], [-2.29, 1.63, 9.07], [-2.29, 4.85, 9.07], [-4.58, 0.0, 8.99], [-4.58, 4.86, 11.34], [-4.58, 1.62, 11.34], [-2.29, 3.24, 11.34], [-2.29, 1.62, 13.63], [-2.29, 4.86, 13.63], [-4.58, 0.0, 13.63], [-4.58, 4.86, 15.92], [-4.58, 1.62, 15.92], [-2.29, 3.24, 15.92], [-2.29, 1.62, 18.21], [-2.29, 4.86, 18.21], [-4.58, 0.0, 18.21], [-4.6, 4.8, 20.54], [-4.59, 1.61, 20.53], [-2.28, 3.23, 20.51], [-2.24, 1.56, 22.77], [-2.19, 4.82, 22.85], [-4.55, 6.4, 22.75], [-13.73, 4.72, 6.82], [-13.73, 1.75, 6.81], [-11.44, 3.24, 6.84], [-11.45, 1.63, 9.07], [-11.45, 4.85, 9.07], [-0.0, 0.0, 8.99], [-13.74, 4.86, 11.34], [0.0, 1.62, 11.34], [-11.45, 3.24, 11.34], [-11.45, 1.62, 13.63], [-11.45, 4.86, 13.63], [0.0, 0.0, 13.63], [0.0, 4.86, 15.92], [-13.74, 1.62, 15.92], [-11.45, 3.24, 15.92], [-11.45, 1.62, 18.21], [-11.45, 4.86, 18.21], [0.0, 0.0, 18.21], [-0.01, 4.83, 20.42], [-0.01, 1.67, 20.39], [-11.46, 3.26, 20.44], [-11.48, 1.64, 22.63], [-11.48, 4.86, 22.72], [-13.7, 0.03, 22.6], [-0.25, 3.35, 38.07], [-0.25, 0.4, 37.26], [-2.24, 4.98, 36.89], [-10.95, 0.6, 37.01], [-11.51, 3.75, 36.34], [-1.27, 2.76, 35.32], [-1.72, 6.25, 34.42], [-10.66, 1.79, 34.37], [-12.45, 6.0, 34.39], [-12.98, 2.86, 33.19], [-2.87, 3.99, 32.69], [-10.27, 0.72, 31.71], [-12.18, 5.03, 31.53], [-0.36, 0.73, 31.35], [-0.89, 3.97, 30.4], [-11.41, 2.86, 29.85], [-11.99, 5.93, 28.73], [-13.65, 1.76, 28.71], [-1.87, 6.11, 28.38], [-2.39, 2.73, 27.8], [-13.12, 2.97, 26.2], [-13.27, 0.11, 25.23], [-1.5, 4.79, 25.89], [-10.12, 0.2, 25.15], [-10.31, 3.16, 25.17], [-7.12, 3.35, 38.07], [-7.12, 0.4, 37.26], [-9.1, 4.98, 36.89], [-4.08, 0.6, 37.01], [-4.64, 3.75, 36.34], [-8.14, 2.76, 35.32], [-8.59, 6.25, 34.42], [-3.79, 1.79, 34.37], [-5.58, 6.0, 34.39], [-6.11, 2.86, 33.19], [-9.73, 3.99, 32.69], [-3.4, 0.72, 31.71], [-5.31, 5.03, 31.53], [-7.23, 0.73, 31.35], [-7.75, 3.97, 30.4], [-4.48, 2.84, 29.88], [-4.89, 5.99, 28.83], [-6.76, 1.71, 28.67], [-8.94, 6.23, 28.65], [-9.28, 2.81, 27.86], [-5.93, 3.83, 26.87], [-6.6, 0.67, 26.08], [-8.31, 4.95, 26.19], [-3.76, 0.02, 25.36], [-3.66, 3.04, 25.17]], "largest_force_eV_per_A": 0.014}, "notes_on_the_results": {"warnings": ["The joined cell has rearranged, moving an atom of Sn in AuSn₄ by 1.3 Å, and another search could end elsewhere."]}, "run_times": ["structure search with the learned potential PET-MAD and D3 (122 atoms): 301 s on 16 vCPUs (AMD EPYC).", "r²SCAN+rVV10 potentials and edges of a bulk crystal in our DFT code (3 atoms): 4 s on 16 vCPUs (AMD EPYC).", "HSE06 band edges of a bulk crystal in our DFT code (3 atoms): 6 s on 16 vCPUs (AMD EPYC).", "r²SCAN+rVV10 relaxation of a slab in our DFT code, 7 runs (50 to 122 atoms): 74 to 854 s each on 16 vCPUs (AMD EPYC, Intel Xeon).", "r²SCAN+rVV10 single point of a slab in our DFT code, 7 runs (50 to 122 atoms): 31 to 266 s each on 16 vCPUs (AMD EPYC, Intel Xeon)."]}